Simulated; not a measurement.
{"material": "I4/m Ti₅Se₄(110) on Pnma GeS(100)", "family": "metals on semiconductors and insulators", "design": {"substrate": "GeS", "film": "Ti5Se4", "fit": 1}, "method": "One abrupt interface between two stoichiometric slabs in vacuum, at 0 K, with the film strained to the substrate. Indices are on the axes of each space group's standard setting. Each crystal was relaxed beforehand in r²SCAN+rVV10 in VASP. The learned potential PET-MAD ranked its faces and endings, and with D3 chose the arrangement, and but for magnetic metals and some other magnets set the film's thinning and inner displacements and each slab's far face, which DFT holds as they are. r²SCAN+rVV10 in our DFT code (PAW, 480 eV, dipole correction) relaxed up to 6 Å on each side of the interface, and the same atoms of each slab alone, for up to three pairs of endings. The values are those of the pair with the highest work of separation less the cost of its two cuts, which is the potential's less what the bare slabs gain in DFT. Band edges are those of the unstrained bulk crystals in HSE06, plus any spin–orbit shift from r²SCAN in VASP, lined up by the atoms' potentials in each slab's middle, and followed to the interface along any field there.", "check_against_measurements": {"summary": "The barriers were compared with published measurements on 249 pairs, whatever face was measured and with a pair's two barriers related by its measured gap, and were 0.45 eV off for electrons and 0.53 for holes (root mean square), with the largest misses on wide gaps. Their differences between two substrates under one metal beat predicting none, though for electrons only narrowly without the gaps of over 5 eV, but those between two metals on one substrate didn't: they were 0.44 eV off against 0.38, though 70% of those measured at 0.2 eV or more had the right sign. The works were compared with those of 62 pairs, mostly from liquid drops on ceramics or glass and then raised by 28% (the median by which the solid metals' calculated surface energies exceed their liquids' measured surface tensions), and were 0.76 J/m² too high on average, most of all on nitrides, SiC and diamond, and their differences were worse than predicting none (1.04 against 0.54 J/m²). The dipole is unchecked. Where two metals' barriers were calculated to differ by 0.65 eV or more, the measured difference was typically a third of that, so a ranking of metals is the calculation's, and may not hold in real contacts. The 25 electron barriers that were calculated at 0.6 eV or less, with 1.5 eV or more for holes, were 0.5 eV too low on average. About a fifth of the library was added after this comparison: most of its magnets, ordered alloys and semimetals, every crystal of over 24 atoms, and those with Pr, Nd or a noble gas. Eleven electron barriers with those metals, seven of them Cr's, were then 0.77 eV off, or 0.43 without Cr on BN, which was 2.2 eV too low. Three more were stopped unfinished.", "properties": {"electron barrier": {"bar": "missed, with an error in a change of substrate of 0.63 eV, against a bar of 0.40 and 1.31 for predicting no change", "least_change_taken_as_resolved": "0.65 eV"}, "hole barrier": {"bar": "missed, with an error in a change of substrate of 0.80 eV, against a bar of 0.40 and 1.71 for predicting no change", "least_change_taken_as_resolved": "0.8 eV"}}, "failed": {"a barrier's change between two metals on one substrate": "an error of 0.44 eV, against a bar of 0.40 and 0.38 for predicting no change", "work of separation": "an error in a change of 1.04 J/m², against a bar of 0.45 and 0.54 for predicting no change"}}, "known_limit": "Against measurements of liquid metals on crystals with a gap, this method's works of separation did worse than predicting no change. They are those of ideal, clean faces, and can be many times the measured ones, above all on diamond, SiC and nitrides.", "warnings": ["Nothing tests how far the two crystals would react in time, or whether this interface could be grown. Other faces, endings or oxygen contents can give very different values."], "substrate": {"formula": "GeS", "space_group": "Pnma", "lattice_lengths_A": [10.519, 3.602, 4.409], "face": "(100)", "cells_in_the_ending": 1, "outer_planes_before_relaxing": "GeS, GeS at 2.5 Å", "on_the_relaxed_bare_face": "each element's outermost atom lies at a depth of 0.0 Å for Ge and 0.3 Å for S", "hse06_gap_eV": 1.69, "r2scan_rvv10_gap_without_spin_orbit_coupling_eV": 1.3, "spin_orbit_coupling_included": true, "bare_ionisation_energy_eV": 5.16, "bare_electron_affinity_eV": 3.47}, "film": {"formula": "Ti5Se4", "space_group": "I4/m", "lattice_lengths_A": [9.658, 9.658, 3.485], "face": "(110)", "cells_in_the_ending": 1, "outer_planes_before_relaxing": "TiSe, Se at 0.8 Å, Ti at 1.8 Å, Ti at 2.3 Å", "on_the_relaxed_bare_face": "each element's outermost atom lies at a depth of 0.0 Å for Se and 0.3 Å for Ti", "note": "The lattice lengths are the unstrained crystal's, and the bare levels the strained film's.", "bare_work_function_eV": 3.59}, "fit": "2 cells of Ti₅Se₄(110) on 3 of GeS(100), with [001] along [010], in 47.6 Å² and 96 atoms; the film is strained by +3.4% and −3.1% in the plane and +0.3% along its normal", "values": {"electron_barrier_eV": 0.44, "hole_barrier_eV": 1.25, "work_of_separation_J_per_m2": 0.57, "shortest_distance_across_A": 2.54, "interface_dipole_eV": -0.32}, "standard_errors": {}, "definitions": {"electron_barrier_eV": "The substrate's conduction edge less the Fermi level.", "hole_barrier_eV": "The Fermi level less the substrate's valence edge.", "work_of_separation_J_per_m2": "The energy to part the interface into two relaxed slabs, with the film still strained.", "shortest_distance_across_A": "The shortest distance between an atom of the substrate and one of the film.", "interface_dipole_eV": "How far joining raises the film's levels against the substrate's, from where a common vacuum level puts them."}, "search": ["the learned potential PET-MAD, with D3's dispersion, relaxed 32 placings, and has a work of separation of 0.68 J/m² for this one", "GeS ends, before relaxing and in one cell of its face, in GeS, GeS at 2.5 Å", "Ti₅Se₄ ends, before relaxing and in one cell of its face, in TiSe, Se at 0.8 Å, Ti at 1.8 Å, Ti at 2.3 Å"], "other_endings": [], "bonding": "shortest distance across 2.54 Å (Ti–S, the film's atom first); contacts within 1.17 times their covalent radii and 0.7 Å of both atoms' shortest: Ti–S 2.1 per nm² at 2.54 Å, Ti–Ge 2.1 per nm² at 2.89 Å", "structure": {"cell_A": [[3.602, 0.0, 0.0], [0.0, 13.228, 0.0], [0.0, 0.0, 51.2]], "symbols": "Ge S S Ge Ge S S Ge Ge S S Ge Ge S S Ge Ge S S Ge Ge S S Ge Ge S S Ge Ge S S Ge Ge S S Ge Ge S S Ge Ge S S Ge Ge S S Ge Ge S S Ge Ge S S Ge Ge S S Ge Se Ti Se Ti Ti Ti Se Ti Se Se Ti Se Ti Ti Ti Se Ti Se Se Ti Se Ti Ti Ti Se Ti Se Se Ti Se Ti Ti Ti Se Ti Se", "substrate_atoms": 60, "positions_from_the_learned_potential_A": [[2.7, 2.65, 6.6], [0.9, 4.25, 6.91], [2.7, 2.06, 8.94], [0.9, 0.46, 9.24], [2.7, 3.83, 11.96], [0.9, 2.24, 12.26], [2.7, 0.03, 14.33], [0.9, 1.63, 14.63], [2.7, 2.78, 17.22], [0.9, 4.38, 17.52], [2.7, 2.17, 19.59], [0.9, 0.58, 19.88], [2.7, 3.83, 22.48], [0.9, 2.24, 22.78], [2.7, 0.03, 24.85], [0.9, 1.63, 25.14], [2.69, 2.85, 27.27], [0.9, 4.32, 27.88], [2.7, 2.0, 30.93], [0.9, 0.37, 30.81], [2.7, 7.06, 6.6], [0.9, 8.66, 6.91], [2.7, 6.47, 8.94], [0.9, 4.87, 9.24], [2.7, 8.24, 11.96], [0.9, 6.64, 12.26], [2.7, 4.44, 14.33], [0.9, 6.03, 14.63], [2.7, 7.19, 17.22], [0.9, 8.79, 17.52], [2.7, 6.58, 19.59], [0.9, 4.99, 19.88], [2.7, 8.24, 22.48], [0.9, 6.64, 22.78], [2.7, 4.44, 24.85], [0.9, 6.03, 25.14], [2.7, 7.08, 28.01], [0.9, 8.67, 28.35], [2.7, 6.33, 30.3], [0.9, 4.67, 30.33], [2.7, 11.46, 6.6], [0.9, 13.07, 6.91], [2.7, 10.87, 8.94], [0.9, 9.28, 9.24], [2.7, 12.65, 11.96], [0.9, 11.05, 12.26], [2.7, 8.85, 14.33], [0.9, 10.44, 14.63], [2.7, 11.6, 17.22], [0.9, 13.2, 17.52], [2.7, 10.99, 19.59], [0.9, 9.4, 19.88], [2.7, 12.65, 22.48], [0.9, 11.05, 22.78], [2.7, 8.85, 24.85], [0.9, 10.44, 25.14], [2.7, 11.81, 27.81], [0.9, 0.16, 28.3], [2.7, 10.99, 30.12], [0.9, 9.49, 30.57], [2.7, 1.37, 44.6], [2.7, 9.8, 44.31], [0.9, 11.59, 43.87], [0.9, 0.65, 42.8], [2.7, 2.79, 42.33], [2.7, 11.5, 41.96], [2.7, 0.59, 40.89], [0.9, 2.38, 40.17], [0.89, 10.85, 40.12], [0.89, 1.41, 37.81], [0.89, 9.87, 37.74], [2.69, 11.66, 37.04], [2.69, 0.76, 35.96], [0.89, 2.85, 35.59], [0.89, 11.56, 35.15], [0.89, 0.67, 34.09], [2.69, 2.43, 33.4], [2.69, 10.9, 33.37], [0.89, 7.98, 44.6], [0.89, 3.19, 44.31], [2.7, 4.98, 43.87], [2.7, 7.27, 42.8], [0.89, 9.4, 42.33], [0.89, 4.89, 41.96], [0.89, 7.2, 40.89], [2.7, 8.99, 40.17], [2.7, 4.23, 40.12], [2.69, 8.02, 37.79], [2.69, 3.27, 37.74], [0.89, 5.06, 37.03], [0.89, 7.38, 35.93], [2.7, 9.45, 35.57], [2.69, 4.95, 35.14], [2.69, 7.27, 34.03], [0.89, 9.06, 33.44], [0.89, 4.26, 33.37]], "relaxed_positions_A": [[2.7, 2.65, 6.6], [0.9, 4.25, 6.91], [2.7, 2.06, 8.94], [0.9, 0.46, 9.24], [2.7, 3.83, 11.96], [0.9, 2.24, 12.26], [2.7, 0.03, 14.33], [0.9, 1.63, 14.63], [2.7, 2.78, 17.22], [0.9, 4.38, 17.52], [2.7, 2.17, 19.59], [0.9, 0.58, 19.88], [2.7, 3.83, 22.48], [0.9, 2.24, 22.78], [2.7, 0.03, 24.85], [0.9, 1.63, 25.14], [2.7, 2.71, 27.49], [0.9, 4.24, 27.88], [2.7, 1.99, 30.83], [0.9, 0.36, 30.8], [2.7, 7.06, 6.6], [0.9, 8.66, 6.91], [2.7, 6.47, 8.94], [0.9, 4.87, 9.24], [2.7, 8.24, 11.96], [0.9, 6.64, 12.26], [2.7, 4.44, 14.33], [0.9, 6.03, 14.63], [2.7, 7.19, 17.22], [0.9, 8.79, 17.52], [2.7, 6.58, 19.59], [0.9, 4.99, 19.88], [2.7, 8.24, 22.48], [0.9, 6.64, 22.78], [2.7, 4.44, 24.85], [0.9, 6.03, 25.14], [2.7, 7.05, 27.97], [0.9, 8.65, 28.31], [2.7, 6.31, 30.25], [0.9, 4.65, 30.31], [2.7, 11.46, 6.6], [0.9, 13.07, 6.91], [2.7, 10.87, 8.94], [0.9, 9.28, 9.24], [2.7, 12.65, 11.96], [0.9, 11.05, 12.26], [2.7, 8.85, 14.33], [0.9, 10.44, 14.63], [2.7, 11.6, 17.22], [0.9, 13.2, 17.52], [2.7, 10.99, 19.59], [0.9, 9.4, 19.88], [2.7, 12.65, 22.48], [0.9, 11.05, 22.78], [2.7, 8.85, 24.85], [0.9, 10.44, 25.14], [2.7, 11.77, 27.76], [0.9, 0.1, 28.28], [2.7, 10.98, 30.08], [0.9, 9.47, 30.54], [2.69, 1.36, 44.59], [2.69, 9.79, 44.31], [0.89, 11.58, 43.86], [0.89, 0.65, 42.79], [2.69, 2.78, 42.32], [2.69, 11.49, 41.95], [2.69, 0.58, 40.88], [0.89, 2.37, 40.17], [0.89, 10.84, 40.11], [0.89, 1.42, 37.78], [0.89, 9.89, 37.74], [2.69, 11.66, 37.02], [2.69, 0.75, 35.92], [0.89, 2.85, 35.55], [0.89, 11.61, 35.14], [0.89, 0.68, 34.04], [2.69, 2.41, 33.34], [2.69, 10.89, 33.35], [0.89, 7.98, 44.59], [0.89, 3.18, 44.31], [2.69, 4.97, 43.86], [2.69, 7.26, 42.79], [0.89, 9.39, 42.32], [0.89, 4.88, 41.95], [0.89, 7.2, 40.88], [2.69, 8.98, 40.17], [2.69, 4.22, 40.11], [2.69, 8.03, 37.77], [2.69, 3.28, 37.73], [0.89, 5.05, 37.02], [0.89, 7.35, 35.9], [2.69, 9.46, 35.54], [2.69, 5.0, 35.13], [2.69, 7.29, 33.99], [0.89, 9.05, 33.39], [0.89, 4.27, 33.34]], "largest_force_eV_per_A": 0.019}, "run_times": ["structure search with the learned potential PET-MAD and D3 (96 atoms): 173 s on 16 vCPUs (AMD EPYC).", "r²SCAN+rVV10 potentials and edges of a bulk crystal in our DFT code (8 atoms): 6 s on 16 vCPUs (Intel Xeon).", "HSE06 band edges of a bulk crystal in our DFT code (8 atoms): 6 s on 16 vCPUs (AMD EPYC).", "r²SCAN+rVV10 relaxation of a slab in our DFT code, 3 runs (36 to 96 atoms): 52 to 1,059 s each on 16 vCPUs (Intel Xeon).", "r²SCAN+rVV10 single point of a slab in our DFT code (96 atoms): 351 s on 60 vCPUs (Intel Xeon).", "r²SCAN+rVV10 single point of a slab in our DFT code, 2 runs (36 to 60 atoms): 107 to 128 s each on 16 vCPUs (Intel Xeon)."]}